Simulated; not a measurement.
{"material": "F-43m BAs(110) on P2₁/m ZrSe₃(001)", "family": "junctions of semiconductors and insulators", "design": {"substrate": "ZrSe3", "film": "BAs", "fit": 1}, "method": "One abrupt interface between two stoichiometric slabs in vacuum, at 0 K, with the film strained to the substrate. Indices are on the axes of each space group's standard setting. Each crystal was relaxed beforehand in r²SCAN+rVV10 in VASP. The learned potential PET-MAD ranked its faces and endings, and with D3 chose the arrangement, and but for magnetic metals and some other magnets set the film's thinning and inner displacements and each slab's far face, which DFT holds as they are. r²SCAN+rVV10 in our DFT code (PAW, 480 eV, dipole correction) relaxed up to 6 Å on each side of the interface, and the same atoms of each slab alone, for up to three pairs of endings. The values are those of the pair with the highest work of separation less the cost of its two cuts, which is the potential's less what the bare slabs gain in DFT. Band edges are those of the unstrained bulk crystals in HSE06, plus any spin–orbit shift from r²SCAN in VASP, lined up by the atoms' potentials in each slab's middle, and followed to the interface along any field there.", "check_against_measurements": {"summary": "The valence offsets were compared with published measurements on 103 pairs, whatever face was measured, and the conduction offsets on 40, many of them derived from measured gaps. They were 0.91 and 0.93 eV off (root mean square). Half of the valence offsets were within 0.38 eV, but 19 missed by over 1 eV, and the worst by 3.9 eV. Sorted afterwards, those with a face that is said to be made neutral by a partly filled plane, or with a warning of a field, did no better than predicting no change, and those with a gap of over 6 eV were about 1.2 eV off. The work and the dipole are unchecked. About a fifth of the library was added after this comparison: most of its magnets, ordered alloys and semimetals, every crystal of over 24 atoms, and those with Pr, Nd or a noble gas.", "properties": {"valence offset": {"bar": "missed, with a mean error in a change of 0.92 eV, against a bar of 0.35 and 1.76 for predicting no change", "least_change_taken_as_resolved": "0.95 eV"}, "conduction offset": {"bar": "missed, with a mean error in a change of 0.70 eV, against a bar of 0.35 and 1.42 for predicting no change", "least_change_taken_as_resolved": "0.95 eV"}}}, "known_limit": "Our DFT code often warns that a k-mesh, which is shifted off Γ, lacks the crystal's symmetry. For 107 bulk crystals with that warning, the HSE06 gaps were within 0.1 eV of VASP's. Its effect on the slabs is untested.", "warnings": ["Nothing tests how far the two crystals would react in time, or whether this interface could be grown. Other faces, endings or oxygen contents can give very different values."], "caution": "Some of these results are doubtful; see the notes after them.", "substrate": {"formula": "ZrSe3", "space_group": "P2_1/m", "lattice_lengths_A": [5.418, 3.761, 9.544], "face": "(001)", "cells_in_the_ending": 1, "outer_planes_before_relaxing": "Se₂, Zr at 1.7 Å, Se at 2.6 Å", "on_the_relaxed_bare_face": "each element's outermost atom lies at a depth of 0.0 Å for Se and 1.6 Å for Zr", "hse06_gap_eV": 0.95, "r2scan_rvv10_gap_without_spin_orbit_coupling_eV": 0.56, "spin_orbit_coupling_included": true, "bare_ionisation_energy_eV": 5.69, "bare_electron_affinity_eV": 4.75}, "film": {"formula": "BAs", "space_group": "F-43m", "lattice_lengths_A": [4.78, 4.78, 4.78], "face": "(110)", "cells_in_the_ending": 1, "outer_planes_before_relaxing": "BAs, BAs at 1.7 Å", "on_the_relaxed_bare_face": "each element's outermost atom lies at a depth of 0.0 Å for As and 0.6 Å for B", "note": "The lattice lengths are the unstrained crystal's, and the bare levels the strained film's.", "hse06_gap_eV": 1.75, "r2scan_rvv10_gap_without_spin_orbit_coupling_eV": 1.34, "spin_orbit_coupling_included": true, "bare_ionisation_energy_eV": 5.27, "bare_electron_affinity_eV": 3.51}, "fit": "4 cells of BAs(110) on 3 of ZrSe₃(001), with [1-10] along [1-10], in 61.1 Å² and 184 atoms; the film is strained by −1.8% and −3.6% in the plane and +1.1% along its normal", "values": {"valence_offset_eV": 0.38, "conduction_offset_eV": 1.19, "work_of_separation_J_per_m2": 0.27, "shortest_distance_across_A": 3.48, "interface_dipole_eV": -0.05, "alignment": "staggered (type II), with the lower conduction edge in ZrSe₃ and the higher valence edge in BAs"}, "standard_errors": {}, "definitions": {"valence_offset_eV": "The film's valence edge less the substrate's.", "conduction_offset_eV": "The film's conduction edge less the substrate's.", "work_of_separation_J_per_m2": "The energy to part the interface into two relaxed slabs, with the film still strained.", "shortest_distance_across_A": "The shortest distance between an atom of the substrate and one of the film.", "interface_dipole_eV": "How far joining raises the film's levels against the substrate's, from where a common vacuum level puts them."}, "search": ["the learned potential PET-MAD, with D3's dispersion, relaxed 32 placings, and has a work of separation of 0.28 J/m² for this one", "ZrSe₃ ends, before relaxing and in one cell of its face, in Se₂, Zr at 1.7 Å, Se at 2.6 Å", "BAs ends, before relaxing and in one cell of its face, in BAs, BAs at 1.7 Å"], "other_endings": [], "bonding": "shortest distance across 3.48 Å (As–Se, the film's atom first); contacts within 1.17 times their covalent radii and 0.7 Å of both atoms' shortest: none", "structure": {"cell_A": [[3.761, 5.418, 0.0], [-7.522, 5.418, 0.0], [0.0, 0.0, 64.8]], "symbols": "Se Se Zr Se Se Zr Se Se Se Se Zr Se Se Zr Se Se Se Se Zr Se Se Zr Se Se Se Se Zr Se Se Zr Se Se Se Se Zr Se Se Zr Se Se Se Se Zr Se Se Zr Se Se Se Se Zr Se Se Zr Se Se Se Se Zr Se Se Zr Se Se Se Se Zr Se Se Zr Se Se B As B As B As B As B As B As B As B As B As B As B As B As B As B As B As B As B As B As B As B As B As B As B As B As B As B As B As B As B As B As B As B As B As B As B As B As B As B As B As B As B As B As B As B As B As B As B As B As B As B As B As B As B As B As B As B As", "substrate_atoms": 72, "positions_from_the_learned_potential_A": [[-6.58, 5.23, 6.85], [-2.83, 7.57, 6.87], [-0.94, 6.4, 8.49], [-4.7, 3.69, 9.48], [-2.82, 6.4, 10.48], [-2.82, 9.11, 11.46], [-0.94, 7.91, 13.07], [-4.7, 4.84, 13.12], [-2.82, 6.47, 16.3], [-2.82, 8.83, 16.36], [-0.94, 7.63, 17.96], [-4.7, 4.92, 18.94], [-2.82, 7.63, 19.95], [-6.58, 4.92, 20.93], [-4.7, 3.72, 22.53], [-0.94, 6.08, 22.59], [-2.82, 7.71, 25.77], [-2.82, 10.06, 25.82], [-4.7, 3.45, 27.43], [-0.95, 6.16, 28.41], [-2.82, 8.86, 29.41], [-2.82, 6.16, 30.41], [-4.72, 4.96, 31.99], [-0.92, 7.32, 32.03], [0.94, 5.23, 6.85], [0.93, 2.16, 6.87], [-4.7, 6.4, 8.49], [-4.7, 9.11, 9.48], [-6.58, 6.4, 10.48], [0.94, 3.69, 11.46], [-4.7, 7.91, 13.07], [2.82, 4.84, 13.12], [-6.58, 6.47, 16.3], [0.94, 3.41, 16.36], [-4.7, 7.63, 17.96], [2.82, 4.92, 18.94], [0.94, 2.21, 19.95], [0.94, 4.92, 20.93], [-4.7, 9.14, 22.53], [-4.7, 6.08, 22.59], [0.94, 2.29, 25.77], [0.94, 4.64, 25.82], [-4.7, 8.86, 27.43], [-4.69, 6.16, 28.41], [0.94, 3.44, 29.41], [-6.58, 6.16, 30.38], [2.83, 4.99, 32.0], [-4.7, 7.31, 32.07], [-2.82, 5.23, 6.85], [-2.83, 2.16, 6.87], [-0.94, 0.98, 8.49], [-0.94, 3.69, 9.48], [0.94, 6.4, 10.48], [-2.82, 3.69, 11.46], [-0.94, 2.49, 13.07], [-0.94, 4.84, 13.12], [0.94, 6.47, 16.3], [-2.82, 3.41, 16.36], [-0.94, 2.21, 17.96], [-0.94, 4.92, 18.94], [-2.82, 2.21, 19.95], [-2.82, 4.92, 20.93], [-0.94, 3.72, 22.53], [2.82, 6.08, 22.59], [-2.82, 2.29, 25.77], [-2.82, 4.64, 25.82], [-0.94, 3.45, 27.43], [-0.94, 0.74, 28.4], [-2.82, 3.45, 29.41], [0.94, 6.15, 30.38], [-0.94, 4.98, 32.05], [-0.95, 1.92, 31.99], [-3.27, 3.14, 57.39], [-1.51, 3.92, 57.95], [-4.46, 6.0, 56.06], [-4.44, 3.97, 56.03], [-3.52, 3.29, 54.31], [-1.62, 3.97, 54.33], [-0.7, 3.3, 52.62], [-4.44, 3.97, 52.62], [-3.52, 3.3, 50.91], [-1.62, 3.97, 50.91], [-0.7, 3.3, 49.2], [-4.44, 3.97, 49.2], [-3.52, 3.3, 47.5], [-1.62, 3.97, 47.49], [-4.46, 6.01, 45.79], [-4.44, 3.97, 45.79], [-3.52, 3.3, 44.08], [-1.62, 3.97, 44.08], [-0.7, 3.3, 42.37], [-4.44, 3.97, 42.37], [-3.52, 3.3, 40.66], [-1.62, 3.97, 40.66], [-0.7, 3.29, 38.97], [-4.44, 3.97, 38.95], [-3.52, 3.29, 37.23], [-1.62, 3.97, 37.25], [-0.45, 3.14, 35.88], [-4.32, 3.91, 35.33], [-7.03, 5.85, 57.39], [-5.27, 6.63, 57.95], [-0.7, 3.29, 56.06], [-0.68, 1.26, 56.03], [0.24, 0.58, 54.31], [-5.38, 6.67, 54.33], [-4.46, 6.01, 52.62], [-0.68, 1.26, 52.62], [0.24, 0.59, 50.91], [-5.38, 6.68, 50.91], [-4.46, 6.01, 49.2], [-0.68, 1.26, 49.2], [0.24, 0.59, 47.5], [-5.38, 6.68, 47.49], [-0.7, 3.3, 45.79], [-0.68, 1.26, 45.79], [0.24, 0.59, 44.08], [-5.38, 6.68, 44.08], [-4.46, 6.01, 42.37], [-0.68, 1.26, 42.37], [0.24, 0.59, 40.66], [-5.38, 6.68, 40.66], [-4.46, 6.0, 38.97], [-0.68, 1.26, 38.96], [0.24, 0.58, 37.24], [-5.38, 6.68, 37.25], [-4.21, 5.84, 35.89], [-0.55, 1.2, 35.35], [-1.39, 5.85, 57.39], [0.37, 6.63, 57.95], [-2.58, 8.71, 56.06], [-2.56, 6.68, 56.03], [-1.64, 6.0, 54.31], [0.26, 6.67, 54.33], [1.18, 6.01, 52.62], [-2.56, 6.68, 52.62], [-1.64, 6.01, 50.91], [0.26, 6.68, 50.91], [1.18, 6.01, 49.2], [-2.56, 6.68, 49.2], [-1.64, 6.01, 47.5], [0.26, 6.68, 47.49], [-2.58, 8.71, 45.79], [-2.56, 6.68, 45.79], [-1.64, 6.01, 44.08], [0.26, 6.68, 44.08], [1.18, 6.01, 42.37], [-2.56, 6.68, 42.37], [-1.64, 6.01, 40.66], [0.26, 6.68, 40.66], [1.18, 6.0, 38.97], [-2.55, 6.68, 38.95], [-1.63, 6.0, 37.22], [0.26, 6.68, 37.24], [1.44, 5.85, 35.87], [-2.46, 6.63, 35.33], [-5.15, 8.55, 57.39], [-3.39, 9.33, 57.95], [1.18, 6.0, 56.06], [1.2, 3.97, 56.03], [2.12, 3.29, 54.31], [-3.5, 9.38, 54.33], [-2.58, 8.71, 52.62], [1.2, 3.97, 52.62], [2.12, 3.3, 50.91], [-3.5, 9.39, 50.91], [-2.58, 8.71, 49.2], [1.2, 3.97, 49.2], [2.12, 3.3, 47.5], [-3.5, 9.39, 47.49], [1.18, 6.01, 45.79], [1.2, 3.97, 45.79], [2.12, 3.3, 44.08], [-3.5, 9.39, 44.08], [-2.58, 8.71, 42.37], [1.2, 3.97, 42.37], [2.12, 3.3, 40.66], [-3.5, 9.39, 40.66], [-2.58, 8.71, 38.97], [1.21, 3.97, 38.95], [2.13, 3.29, 37.22], [-3.5, 9.39, 37.25], [-2.33, 8.55, 35.87], [1.31, 3.92, 35.32]], "relaxed_positions_A": [[-6.58, 5.23, 6.85], [-2.83, 7.57, 6.87], [-0.94, 6.4, 8.49], [-4.7, 3.69, 9.48], [-2.82, 6.4, 10.48], [-2.82, 9.11, 11.46], [-0.94, 7.91, 13.07], [-4.7, 4.84, 13.12], [-2.82, 6.47, 16.3], [-2.82, 8.83, 16.36], [-0.94, 7.63, 17.96], [-4.7, 4.92, 18.94], [-2.82, 7.63, 19.95], [-6.58, 4.92, 20.93], [-4.7, 3.72, 22.53], [-0.94, 6.08, 22.59], [-2.82, 7.71, 25.77], [-2.82, 10.06, 25.82], [-4.7, 3.45, 27.43], [-0.94, 6.16, 28.39], [-2.82, 8.87, 29.41], [-2.82, 6.16, 30.39], [-4.71, 4.97, 31.98], [-0.93, 7.34, 32.0], [0.94, 5.23, 6.85], [0.93, 2.16, 6.87], [-4.7, 6.4, 8.49], [-4.7, 9.11, 9.48], [-6.58, 6.4, 10.48], [0.94, 3.69, 11.46], [-4.7, 7.91, 13.07], [2.82, 4.84, 13.12], [-6.58, 6.47, 16.3], [0.94, 3.41, 16.36], [-4.7, 7.63, 17.96], [2.82, 4.92, 18.94], [0.94, 2.21, 19.95], [0.94, 4.92, 20.93], [-4.7, 9.14, 22.53], [-4.7, 6.08, 22.59], [0.94, 2.29, 25.77], [0.94, 4.64, 25.82], [-4.7, 8.86, 27.43], [-4.69, 6.16, 28.4], [0.94, 3.45, 29.41], [-6.58, 6.17, 30.37], [2.84, 4.99, 31.99], [-4.7, 7.32, 32.05], [-2.82, 5.23, 6.85], [-2.83, 2.16, 6.87], [-0.94, 0.98, 8.49], [-0.94, 3.69, 9.48], [0.94, 6.4, 10.48], [-2.82, 3.69, 11.46], [-0.94, 2.49, 13.07], [-0.94, 4.84, 13.12], [0.94, 6.47, 16.3], [-2.82, 3.41, 16.36], [-0.94, 2.21, 17.96], [-0.94, 4.92, 18.94], [-2.82, 2.21, 19.95], [-2.82, 4.92, 20.93], [-0.94, 3.72, 22.53], [2.82, 6.08, 22.59], [-2.82, 2.29, 25.77], [-2.82, 4.64, 25.82], [-0.94, 3.45, 27.43], [-0.94, 0.74, 28.39], [-2.82, 3.45, 29.41], [0.94, 6.15, 30.37], [-0.94, 4.99, 32.04], [-0.95, 1.92, 31.98], [-3.27, 3.13, 57.41], [-1.52, 3.91, 57.97], [-4.47, 5.99, 56.08], [-4.45, 3.97, 56.05], [-3.53, 3.29, 54.33], [-1.62, 3.96, 54.35], [-0.71, 3.29, 52.64], [-4.45, 3.97, 52.64], [-3.53, 3.29, 50.93], [-1.63, 3.97, 50.93], [-0.71, 3.29, 49.22], [-4.45, 3.97, 49.22], [-3.53, 3.29, 47.51], [-1.63, 3.97, 47.51], [-4.47, 6.0, 45.81], [-4.45, 3.97, 45.81], [-3.53, 3.29, 44.1], [-1.63, 3.97, 44.1], [-0.71, 3.29, 42.39], [-4.45, 3.97, 42.39], [-3.53, 3.29, 40.68], [-1.63, 3.97, 40.68], [-0.7, 3.29, 38.99], [-4.44, 3.96, 38.96], [-3.52, 3.29, 37.25], [-1.62, 3.97, 37.26], [-0.44, 3.13, 35.9], [-4.31, 3.9, 35.34], [-7.03, 5.84, 57.41], [-5.28, 6.62, 57.97], [-0.71, 3.29, 56.08], [-0.69, 1.26, 56.05], [0.23, 0.58, 54.33], [-5.39, 6.67, 54.35], [-4.47, 6.0, 52.64], [-0.69, 1.26, 52.64], [0.23, 0.58, 50.93], [-5.39, 6.68, 50.93], [-4.47, 6.0, 49.22], [-0.69, 1.26, 49.22], [0.23, 0.58, 47.51], [-5.39, 6.68, 47.51], [-0.71, 3.29, 45.81], [-0.69, 1.26, 45.81], [0.23, 0.58, 44.1], [-5.39, 6.68, 44.1], [-4.47, 6.0, 42.39], [-0.69, 1.26, 42.39], [0.23, 0.58, 40.68], [-5.39, 6.68, 40.68], [-4.46, 6.0, 38.99], [-0.68, 1.26, 38.96], [0.24, 0.58, 37.26], [-5.39, 6.68, 37.27], [-4.2, 5.83, 35.9], [-0.55, 1.19, 35.35], [-1.39, 5.84, 57.41], [0.36, 6.62, 57.97], [-2.59, 8.7, 56.08], [-2.57, 6.67, 56.05], [-1.65, 6.0, 54.33], [0.26, 6.67, 54.35], [1.17, 6.0, 52.64], [-2.57, 6.68, 52.64], [-1.65, 6.0, 50.93], [0.25, 6.68, 50.93], [1.17, 6.0, 49.22], [-2.57, 6.68, 49.22], [-1.65, 6.0, 47.51], [0.25, 6.68, 47.51], [-2.59, 8.71, 45.81], [-2.57, 6.68, 45.81], [-1.65, 6.0, 44.1], [0.25, 6.68, 44.1], [1.17, 6.0, 42.39], [-2.57, 6.68, 42.39], [-1.65, 6.0, 40.68], [0.25, 6.68, 40.68], [1.18, 6.0, 38.99], [-2.56, 6.67, 38.96], [-1.64, 6.0, 37.24], [0.26, 6.68, 37.26], [1.44, 5.84, 35.89], [-2.45, 6.61, 35.34], [-5.15, 8.55, 57.41], [-3.4, 9.33, 57.97], [1.17, 5.99, 56.08], [1.19, 3.97, 56.05], [2.11, 3.29, 54.33], [-3.51, 9.38, 54.35], [-2.59, 8.71, 52.64], [1.19, 3.97, 52.64], [2.11, 3.29, 50.93], [-3.51, 9.38, 50.93], [-2.59, 8.71, 49.22], [1.19, 3.97, 49.22], [2.11, 3.29, 47.51], [-3.51, 9.38, 47.51], [1.17, 6.0, 45.81], [1.19, 3.97, 45.81], [2.11, 3.29, 44.1], [-3.51, 9.38, 44.1], [-2.59, 8.71, 42.39], [1.19, 3.97, 42.39], [2.11, 3.29, 40.68], [-3.51, 9.38, 40.68], [-2.58, 8.71, 38.99], [1.2, 3.96, 38.96], [2.12, 3.29, 37.24], [-3.5, 9.39, 37.26], [-2.32, 8.55, 35.9], [1.31, 3.91, 35.32]], "largest_force_eV_per_A": 0.037}, "notes_on_the_results": {"warnings": ["Alone, the slab of BAs has states deep in its gap, as a face that isn't fully reconstructed does. Its bare levels, the dipole and the work may therefore be far from a real surface's, and so may the line-up where the crystals hardly bond."]}, "run_times": ["structure search with the learned potential PET-MAD and D3 (184 atoms): 369 s on 16 vCPUs (AMD EPYC).", "r²SCAN+rVV10 potentials and edges of a bulk crystal in our DFT code, 2 runs (2 to 8 atoms): 4 to 10 s each on 16 vCPUs (AMD EPYC).", "HSE06 band edges of a bulk crystal in our DFT code, 2 runs (2 to 8 atoms): 8 to 9 s each on 16 vCPUs (AMD EPYC, Intel Xeon).", "r²SCAN+rVV10 relaxation of a slab in our DFT code, 3 runs (72 to 184 atoms): 185 to 773 s each on 16 vCPUs (Intel Xeon).", "r²SCAN+rVV10 single point of a slab in our DFT code, 3 runs (72 to 184 atoms): 66 to 278 s each on 16 vCPUs (Intel Xeon)."]}